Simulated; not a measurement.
{"material": "amorphous Al₆₁Si₃₉ oxynitride with 14% N", "family": "silicate, aluminate and oxynitride glasses", "design": {"Al": 61, "Mg": 0, "Sr": 0, "La": 0, "Y": 0, "Sc": 0, "Ta": 0, "Ti": 0, "nitrogen": 14}, "nominal_atomic_percent": {"Al": 23.61, "Si": 15.09, "O": 52.72, "N": 8.58}, "method": "One small cell of this glass, which a learned potential quenched from the melt. r²SCAN in the DFT code relaxed the atoms without spin, in a cell whose volume the potential had set, and HSE06 was run on the result. A gap lies between a cell's highest filled and lowest empty levels at Γ, so tail and defect states count. The formation energy is from the elements' crystals and O₂ and N₂ molecules, with no correction. The quench is many orders of magnitude faster than any real melt's, and the glass has no hydrogen or pores, so a deposited film may be denser or lighter. This composition may crystallise, unmix or lose nitrogen when it is really melted.", "check_against_measurements": "None of these values has been checked against measurements.", "atoms_in_the_cell": {"Al": 19, "N": 7, "O": 42, "Si": 12}, "shows_crystalline_order": false, "formation_energy_ev_per_atom": -2.72, "r2scan_gap_ev": 3.646, "hse06_gap_ev": 4.59, "relaxation": {"converged": true, "steps": 8, "energy_change_ev": -0.078, "largest_force_left_ev_per_angstrom": 0.048}, "structure_from_the_learned_potential": {"cubic_cell_side_angstrom": 9.914, "positions_angstrom": {"Al": [[1.548, 8.669, 7.862], [4.621, 4.821, 7.598], [3.514, 6.466, 4.963], [6.983, 3.209, 2.207], [2.567, 0.78, 9.496], [5.983, 5.151, 0.239], [0.698, 5.908, 6.419], [5.111, 7.386, 2.559], [7.459, 5.797, 2.642], [0.633, 5.248, 3.646], [3.053, 3.538, 4.659], [4.589, 0.847, 4.431], [8.099, 0.624, 6.763], [2.122, 3.519, 7.709], [1.475, 2.825, 1.756], [5.653, 4.041, 4.84], [1.962, 9.789, 2.733], [5.144, 0.535, 7.726], [6.744, 3.191, 7.934]], "N": [[1.737, 2.364, 5.441], [7.738, 9.187, 5.553], [7.619, 4.584, 1.038], [5.231, 3.696, 9.1], [9.266, 6.306, 2.818], [8.649, 9.103, 7.938], [8.583, 9.254, 2.842]], "O": [[9.651, 4.172, 4.708], [6.743, 7.478, 3.392], [2.281, 6.965, 0.418], [2.89, 2.382, 0.668], [1.69, 9.54, 6.393], [0.615, 4.192, 7.02], [6.639, 1.467, 7.455], [4.461, 1.116, 9.267], [0.898, 9.817, 9.103], [5.688, 5.897, 1.798], [0.727, 1.192, 2.281], [9.042, 1.995, 6.27], [3.098, 8.879, 8.758], [2.666, 9.666, 1.101], [3.386, 4.011, 6.631], [6.054, 4.16, 6.583], [5.511, 8.8, 7.833], [5.472, 2.562, 1.565], [9.909, 5.568, 9.558], [1.761, 5.958, 4.996], [4.664, 2.602, 4.479], [7.015, 6.926, 6.941], [1.425, 6.865, 7.843], [4.195, 4.957, 4.425], [9.374, 7.008, 6.152], [3.94, 7.614, 3.79], [4.072, 0.778, 6.281], [4.341, 6.58, 6.616], [3.019, 0.542, 3.857], [5.957, 0.042, 3.764], [4.686, 8.123, 1.032], [8.112, 2.019, 2.676], [9.398, 8.08, 0.613], [8.676, 0.66, 0.476], [5.383, 6.173, 8.76], [2.468, 4.712, 8.964], [0.183, 3.3, 0.724], [2.281, 1.748, 7.928], [1.887, 3.954, 3.081], [6.872, 4.337, 3.63], [1.142, 8.294, 2.797], [8.256, 3.649, 8.612]], "Si": [[8.976, 0.829, 2.096], [1.522, 5.98, 9.282], [7.27, 9.006, 3.935], [4.561, 2.516, 0.253], [8.978, 4.247, 0.037], [9.268, 9.35, 9.499], [8.227, 7.989, 6.656], [9.579, 7.893, 2.29], [0.194, 3.06, 5.757], [5.568, 7.268, 7.522], [3.253, 8.288, 0.391], [2.396, 1.061, 6.313]]}}, "structure_relaxed_by_dft": {"cubic_cell_side_angstrom": 9.914, "positions_angstrom": {"Al": [[1.444, 8.718, 7.867], [4.669, 4.804, 7.593], [3.54, 6.473, 4.947], [6.98, 3.206, 2.204], [2.565, 0.782, 9.509], [5.986, 5.144, 0.249], [0.701, 5.927, 6.419], [5.098, 7.384, 2.541], [7.454, 5.796, 2.645], [0.631, 5.249, 3.636], [3.07, 3.551, 4.65], [4.582, 0.845, 4.413], [8.142, 0.595, 6.747], [2.117, 3.542, 7.702], [1.466, 2.822, 1.767], [5.671, 4.036, 4.836], [1.948, 9.784, 2.736], [5.148, 0.516, 7.723], [6.775, 3.158, 7.924]], "N": [[1.765, 2.401, 5.47], [7.732, 9.161, 5.56], [7.619, 4.575, 1.042], [5.255, 3.678, 9.106], [9.265, 6.304, 2.804], [8.76, 9.072, 7.92], [8.574, 9.253, 2.845]], "O": [[9.644, 4.143, 4.663], [6.729, 7.476, 3.394], [2.243, 6.971, 0.418], [2.895, 2.373, 0.675], [1.636, 9.588, 6.4], [0.605, 4.207, 7.002], [6.662, 1.43, 7.46], [4.465, 1.107, 9.266], [0.885, 9.892, 9.152], [5.68, 5.884, 1.804], [0.71, 1.184, 2.268], [9.061, 1.989, 6.265], [3.042, 8.888, 8.747], [2.665, 9.654, 1.107], [3.404, 4.037, 6.658], [6.083, 4.136, 6.582], [5.523, 8.787, 7.846], [5.465, 2.54, 1.582], [9.852, 5.587, 9.542], [1.783, 5.941, 5.003], [4.676, 2.599, 4.49], [7.059, 6.91, 6.996], [1.386, 6.893, 7.847], [4.218, 4.959, 4.419], [9.376, 7.001, 6.065], [3.932, 7.628, 3.772], [4.058, 0.776, 6.287], [4.397, 6.575, 6.591], [3.014, 0.586, 3.82], [5.958, 0.043, 3.768], [4.657, 8.088, 0.994], [8.119, 2.032, 2.687], [9.441, 8.112, 0.633], [8.616, 0.669, 0.474], [5.394, 6.153, 8.754], [2.402, 4.717, 8.988], [0.193, 3.318, 0.726], [2.275, 1.77, 7.948], [1.902, 3.959, 3.075], [6.882, 4.328, 3.621], [1.145, 8.288, 2.829], [8.277, 3.609, 8.621]], "Si": [[8.946, 0.827, 2.092], [1.473, 5.997, 9.286], [7.26, 8.999, 3.936], [4.571, 2.502, 0.258], [8.969, 4.239, 0.038], [9.271, 9.372, 9.523], [8.253, 7.969, 6.646], [9.587, 7.894, 2.311], [0.203, 3.067, 5.745], [5.587, 7.257, 7.53], [3.225, 8.286, 0.374], [2.389, 1.087, 6.346]]}}, "run_times": ["a learned potential's quench at 7 K/ps in LAMMPS, 4 melts to a run, 4 runs (398 to 403 atoms): 4,124 to 4,232 s each on 4 vCPUs (AMD EPYC).", "a learned potential's quench of 6 small cells in LAMMPS (80 atoms): 254 s on 4 vCPUs (AMD EPYC).", "r²SCAN relaxation, 6 runs (78 to 80 atoms): 12 to 102 s each on 16 vCPUs (AMD EPYC, Intel Xeon).", "r²SCAN single point, 6 runs (78 to 80 atoms): 4 to 14 s each on 16 vCPUs (AMD EPYC, Intel Xeon).", "HSE06 single point, 6 runs (78 to 80 atoms): 18 to 33 s each on 16 vCPUs (AMD EPYC, Intel Xeon)."]}